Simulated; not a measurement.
{"film": "amorphous In–Ga–Zn oxide (In:Ga:Zn = 3:1:1)", "defect": "an added H₂ molecule", "series": "H₂ molecules in amorphous In–Ga–Zn oxide (In:Ga:Zn = 3:1:1), from site to site", "method": "Plane-wave PAW DFT in our DFT code, at the one k-point (¼, ¼, ¼) and at the film's own fixed lattice. r²SCAN found the structures, with the middle of a smooth cutoff at 330 eV in the searches and then at 540 eV. HSE06, DD-PBE0 and HISS are single points at those structures, at 510 eV. DD-PBE0 has 1/ε∞ = 0.26 of exact exchange, by the film's calculated ε∞, and HISS is a double range-separated hybrid. An even number of electrons was relaxed without spin, and then tested for a lower magnetic state in r²SCAN, but in the hybrids only at saddles with a narrow gap. \"HSE06, relaxed\" is no single point, but has each structure converged again in HSE06. At each charge DFT relaxed starting structures about the site, and for a full shell that stayed there a learned potential proposed more. The lowest form at the site was taken, which needn't be the lowest in the cell. Where hops were searched, it then settled, step by step, into any lower minimum that it reaches with its electrons kept, either over less than 0.2 eV or, if that minimum is no hop away, by a way no higher than its lowest hop. Values are for the settled form unless they say otherwise. Only intact H₂ was searched, and a split pair may lie lower. Its turning is treated as a harmonic vibration, which is crude in a wide void. A hop moves an O or H by over 1.5 Å to another site, or changes what an H is bonded to. It keeps any trapped electrons at every minimum and saddle on its way, and in r²SCAN has a barrier back of at least 0.15 eV. Its barrier is r²SCAN's highest saddle over the start, with no zero-point energy or correction for images. Where it has several, those within 0.1 eV of that one were tested too, and some lower ones, as where its prefactor is large. Its rate adds the waiting time over any of them that lengthens the wait by a quarter or more in some method. An untested one may still be the slowest. A rate is along that one way, and counts no time in any minimum but the start. A hop's end may fall further. A single hop may be undone, so these aren't the activation energies of diffusion. Climbing-image nudged elastic bands (NEBs) ran towards the likeliest neighbouring minima. A saddle was sought at each hump, and any that converged was relaxed down both sides, until saddles, or NEBs with no hump, joined the two ends, or a few rounds had run. The lowest hops found are given, with each sort of end in turn. Rates are from harmonic transition-state theory with quantum modes and no thermal expansion, times Skodje and Truhlar's tunnelling factor for a parabolic barrier. A prefactor is one saddle's rate divided by exp(−barrier/kT), so it includes the zero-point energy, which the barrier leaves out. Every method's rate has r²SCAN's prefactor, in which any other mode within 15 cm⁻¹ of zero counts as 15. The modes are the whole cell's, at the lower cutoff. Structures and charges are r²SCAN's. In, Ga and Zn count as bonded to O within 2.65, 2.35 and 2.5 Å, and to H within 2.45, 2.2 and 2.25. A bond to O is broken or made if it passes that by 0.15 Å on both sides. Coordinates are in Å from the O, the vacant site, the H or the middle of two H.", "film's_making": "The film is modelled by 8 cubic, periodic and stoichiometric cells of 168 atoms, with no surface and no hydrogen of their own. A learned potential cooled each from a melt, at 10 K/ps from 1,900 to 700 K, at no pressure. r²SCAN relaxed the cells to zero pressure, though a cube keeps a shear stress of about 1 GPa, and aged them: it put a vacancy (neutral, and +2) or a proton at each O, or a hydride beside each metal atom, relaxed, undid that and relaxed again, and kept any form that was over 0.04 eV lower with no O–O or metal–metal bond. A wider search can still find lower ones. A sputtered or ALD film isn't made so, and its structure may differ.", "known_errors": "At 34 sites r²SCAN's search was repeated with twice the effort and another seed. Of their 50 lowest barriers, 37 stayed within 0.05 eV. The rest moved by a median of 24%, and three several-fold, mostly as the defect began in another form. At the full cutoff and with opposite finite differences, 12 hops' r²SCAN prefactors moved by 0.08 of a decade (root mean square; 20%), but the harmonic approximation itself wasn't tested. Converged again in cells eight times as large, in r²SCAN at the lower cutoff, 61 barriers moved by 0.10 eV (root mean square; 12% of their mean), and most where the defect rearranges the film widely. Nine more had saddles whose filled level lay over r²SCAN's conduction edge or within 0.3 eV of it, and at least four of those ionised. Even with their electrons kept at the defect, the nine fell by 25% on average (17% in HSE06 at those structures), and two by over 75%. At the same structures, 31 r²SCAN barriers differed in VASP by 0.05 eV (root mean square; 6%). Against the RPA at the same structures, 36 barriers of defects with H were on average 12% lower in r²SCAN, and 7 to 8% in HSE06 and DD-PBE0, while HISS's scattered by 12%. For 24 of bare vacancies, the root mean square difference was 5% in HSE06 and DD-PBE0, 10% in r²SCAN and 14% in HISS.", "lab_check": "We found no measured barrier or rate that is known to be this defect's, so these values are unchecked. Models of films' anneals and transistors' drift that were built on like calculations have missed their tests against measurements.", "cell": {"atoms": "In42 Ga14 Zn14 O98", "side_Å": 13.01, "film's_density_g/cm³": 6.27}, "site": "cell 4, site 103, an O that was chosen beside its cell's widest void", "charges": [{"charge": "0", "start": {"hydrogen_is": "H₂", "hydrogen": [{"nearest_O_Å": 2.399, "other_H_Å": 0.748, "Bader_charge_e": -0.02}, {"nearest_O_Å": 2.358, "other_H_Å": 0.748, "Bader_charge_e": 0.01}]}, "search": "66 relaxations at neighbouring places, 50 NEBs and 57 saddles", "hops": [{"hop": "H₂ moves to another place", "saddles_on_the_way": 1, "H_moves_Å": [5.01, 4.18], "film's_change": {"furthest_move": "O by 0.12 Å"}, "saddle": {"its_unstable_mode_moves_most": "H", "hydrogen": [{"nearest_O_Å": 2.125, "its_metals": "In at 2.41 Å (5 O)", "other_H_Å": 0.745, "Bader_charge_e": -0.06}, {"nearest_O_Å": 2.198, "other_H_Å": 0.745, "Bader_charge_e": 0.05}], "atoms_within_3.5_Å_of_the_moving_H_xyz": "H 0.00 0.00 0.00; H -0.61 0.05 0.42; O 0.39 -2.12 -0.43; O 1.49 1.20 1.20; In -0.24 2.38 0.91; O -1.41 -0.63 -2.23; O -2.07 1.47 1.04; In -2.85 0.28 -0.61; Ga -1.26 -2.66 0.02; O -2.51 -1.45 0.53; O 2.06 0.04 -2.12; In 0.64 -1.60 -2.45; Zn 1.81 -2.41 0.87; Zn 1.57 0.14 2.78; O 0.81 3.28 -0.56; In 1.82 2.22 -2.00", "imaginary_wavenumber_cm⁻¹": 166}, "end": {"hydrogen_is": "H₂", "hydrogen": [{"nearest_O_Å": 2.302, "other_H_Å": 0.754, "Bader_charge_e": -0.11}, {"nearest_O_Å": 2.125, "its_metals": "In at 2.39 Å (5 O)", "other_H_Å": 0.754, "Bader_charge_e": 0.09}]}, "end_over_the_start_eV": {"r²SCAN": 0.22, "HSE06": 0.25, "DD-PBE0": 0.24, "HISS": 0.26, "HSE06, relaxed": 0.25}, "barrier_eV": {"r²SCAN": 0.46, "HSE06": 0.43, "DD-PBE0": 0.43, "HISS": 0.41, "HSE06, relaxed": 0.44}, "barrier's_range_across_methods": {"eV": 0.05, "percent_of_their_mean": 11}, "repeats": [{"method": "Exact exchange with RPA correlation in our DFT code, on r²SCAN's orbitals, with a screening cutoff of 200 eV and at the same k-point and structures. The program warns of so coarse a mesh, but in one InGaZnO₄ cell a 2×2×2 one moved a level and two barriers by under 0.01 eV (about 1% of a barrier).", "barrier_eV": 0.44}], "zero-point_change_eV": 0.02, "rates": {"100 °C": {"prefactor_THz": 2.3, "log10_of_the_rate_per_second": {"r²SCAN": 6.2, "HSE06": 6.5, "DD-PBE0": 6.6, "HISS": 6.9, "HSE06, relaxed": 6.5}, "range_in_decades": 0.6, "H's_rate_over_D's": 1.2}, "250 °C": {"prefactor_THz": 2.8, "log10_of_the_rate_per_second": {"r²SCAN": 8.1, "HSE06": 8.3, "DD-PBE0": 8.3, "HISS": 8.5, "HSE06, relaxed": 8.2}, "range_in_decades": 0.5, "H's_rate_over_D's": 1.3}, "400 °C": {"prefactor_THz": 3.0, "log10_of_the_rate_per_second": {"r²SCAN": 9.1, "HSE06": 9.2, "DD-PBE0": 9.3, "HISS": 9.4, "HSE06, relaxed": 9.2}, "range_in_decades": 0.4, "H's_rate_over_D's": 1.3}}}, {"hop": "from H₂ to one H on metal and a hydroxyl", "saddles_on_the_way": 1, "H_moves_Å": [2.07, 3.69], "film's_change": {"furthest_move": "O by 1.83 Å", "move_over_0.5_Å": "1 O", "bonds_broken": "1 In–O"}, "saddle": {"its_unstable_mode_moves_most": "H", "hydrogen": [{"nearest_O_Å": 2.201, "its_metals": "In at 2.10 Å (5 O)", "other_H_Å": 1.053, "Bader_charge_e": -0.43}, {"nearest_O_Å": 1.186, "next_O_Å": 2.5, "between_those_O_Å": 2.9, "nearest_O's_metals": "In at 2.09 Å (5 O), In at 2.18 Å (5 O), In at 2.29 Å (6 O)", "other_H_Å": 1.053, "Bader_charge_e": 0.44}], "atoms_within_3.5_Å_of_the_moving_H_xyz": "H 0.00 0.00 0.00; H -0.58 -0.51 0.72; O 0.27 0.79 -0.84; In -1.56 1.76 -0.17; O -0.24 -2.00 -1.48; O -2.29 0.02 -1.29; In -1.90 -1.86 -0.20; In -0.60 -0.32 -2.64; In 2.08 1.82 -1.02; O 0.24 -2.79 1.84; O -2.87 1.29 1.38", "imaginary_wavenumber_cm⁻¹": 932}, "end": {"hydrogen_is": "one H on metal and a hydroxyl", "hydrogen": [{"nearest_O_Å": 2.65, "its_metals": "In at 1.77 Å (4 O), In at 2.24 Å (5 O)", "other_H_Å": 3.149, "Bader_charge_e": -0.41}, {"nearest_O_Å": 0.977, "next_O_Å": 2.04, "between_those_O_Å": 2.97, "nearest_O's_metals": "In at 2.07 Å (5 O), In at 2.15 Å (6 O)", "other_H_Å": 3.149, "Bader_charge_e": 0.61}]}, "end_over_the_start_eV": {"r²SCAN": -0.16, "HSE06": -0.18, "DD-PBE0": -0.18, "HISS": -0.11, "HSE06, relaxed": -0.2}, "barrier_eV": {"r²SCAN": 0.7, "HSE06": 0.75, "DD-PBE0": 0.76, "HISS": 0.9, "HSE06, relaxed": 0.75}, "barrier's_range_across_methods": {"eV": 0.2, "percent_of_their_mean": 26}, "zero-point_change_eV": -0.06, "rates": {"100 °C": {"prefactor_THz": 45.0, "log10_of_the_rate_per_second": {"r²SCAN": 4.2, "HSE06": 3.6, "DD-PBE0": 3.4, "HISS": 1.5, "HSE06, relaxed": 3.6}, "range_in_decades": 2.7, "H's_rate_over_D's": 3.5}, "250 °C": {"prefactor_THz": 17.0, "log10_of_the_rate_per_second": {"r²SCAN": 6.5, "HSE06": 6.0, "DD-PBE0": 5.9, "HISS": 4.5, "HSE06, relaxed": 6.0}, "range_in_decades": 1.9, "H's_rate_over_D's": 2.7}, "400 °C": {"prefactor_THz": 9.7, "log10_of_the_rate_per_second": {"r²SCAN": 7.8, "HSE06": 7.4, "DD-PBE0": 7.3, "HISS": 6.2, "HSE06, relaxed": 7.4}, "range_in_decades": 1.5, "H's_rate_over_D's": 2.3}}}, {"hop": "from H₂ to one H on metal and a hydroxyl", "saddles_on_the_way": 3, "H_moves_Å": [2.15, 1.82], "film's_change": {"furthest_move": "O by 1.38 Å", "move_over_0.5_Å": "1 O", "bonds_made": "1 In–O and 1 Zn–O"}, "saddle": {"its_unstable_mode_moves_most": "H", "hydrogen": [{"nearest_O_Å": 0.975, "next_O_Å": 2.36, "between_those_O_Å": 3.23, "nearest_O's_metals": "Ga at 2.03 Å (4 O), In at 2.17 Å (6 O), In at 2.22 Å (6 O)", "other_H_Å": 1.627, "Bader_charge_e": 0.6}, {"nearest_O_Å": 2.24, "its_metals": "In at 1.96 Å (5 O), Ga at 2.08 Å (4 O)", "other_H_Å": 1.627, "Bader_charge_e": -0.48}], "atoms_within_3.5_Å_of_the_moving_H_xyz": "H 0.00 0.00 0.00; H -0.80 0.41 1.36; In -1.59 0.31 -1.10; Ga 1.56 0.63 1.23; O -0.26 0.63 2.13; O -0.01 -0.46 -2.30; O 1.96 1.69 -0.25; In 1.74 0.42 -1.96; O -1.60 2.34 -0.03; O 2.40 -0.94 1.29; O -2.96 -0.04 0.50; In 0.55 3.31 -0.81", "imaginary_wavenumber_cm⁻¹": 168}, "end": {"hydrogen_is": "one H on metal and a hydroxyl", "hydrogen": [{"nearest_O_Å": 0.967, "next_O_Å": 2.17, "between_those_O_Å": 3.06, "nearest_O's_metals": "In at 2.12 Å (6 O), In at 2.14 Å (6 O)", "other_H_Å": 2.658, "Bader_charge_e": 0.58}, {"nearest_O_Å": 2.518, "its_metals": "Ga at 1.58 Å (3 O)", "other_H_Å": 2.658, "Bader_charge_e": -0.4}]}, "end_over_the_start_eV": {"r²SCAN": 0.81, "HSE06": 0.82, "DD-PBE0": 0.81, "HISS": 0.85, "HSE06, relaxed": 0.82}, "barrier_eV": {"r²SCAN": 0.96, "HSE06": 0.89, "DD-PBE0": 0.89, "HISS": 0.97, "HSE06, relaxed": 0.89}, "barrier's_range_across_methods": {"eV": 0.08, "percent_of_their_mean": 9}, "zero-point_change_eV": 0.04, "other_saddles_that_slow_it": [{"over_r²SCAN's_highest_eV": {"r²SCAN": -0.03, "HSE06": -0.01, "DD-PBE0": -0.02, "HISS": -0.08}, "imaginary_wavenumber_cm⁻¹": 51, "zero-point_change_eV": 0.1, "prefactor_THz": {"100 °C": 0.22, "250 °C": 0.38, "400 °C": 0.48}}], "rates": {"100 °C": {"prefactor_THz": 1.8, "log10_of_the_rate_per_second": {"r²SCAN": -1.4, "HSE06": -0.6, "DD-PBE0": -0.6, "HISS": -1.1, "HSE06, relaxed": -0.7}, "range_in_decades": 0.8, "H's_rate_over_D's": 0.7}, "250 °C": {"prefactor_THz": 2.1, "log10_of_the_rate_per_second": {"r²SCAN": 2.5, "HSE06": 3.0, "DD-PBE0": 3.1, "HISS": 2.7, "HSE06, relaxed": 3.0}, "range_in_decades": 0.6, "H's_rate_over_D's": 0.9}, "400 °C": {"prefactor_THz": 2.2, "log10_of_the_rate_per_second": {"r²SCAN": 4.6, "HSE06": 5.0, "DD-PBE0": 5.0, "HISS": 4.7, "HSE06, relaxed": 5.0}, "range_in_decades": 0.5, "H's_rate_over_D's": 1.0}}, "notes": ["Its rates, and H's over D's (in r²SCAN), count the other saddle given too, while the barrier and the prefactor beside them are those of r²SCAN's highest alone. A height over it is from single points at both saddles, as the search left them, with spin tested only at a narrow gap. Relaxed HSE06 takes HSE06's."]}], "notes": ["It also shifts to and from a neighbouring place, over less than 0.2 eV and with too low a barrier back to count as a hop."]}], "note_on_the_runs": "A run of rough relaxations has up to four, with the time of all and the steps of the longest.", "run_times": ["rough r²SCAN relaxations of a search, in our DFT code, 18 runs (170 atoms): 99 to 905 s each on 8 vCPUs (AMD EPYC, Intel Xeon).", "rough r²SCAN bands, with their saddles and descents, in our DFT code, 50 runs (170 atoms): 113 to 2,156 s each on 8 vCPUs (AMD EPYC, Intel Xeon).", "r²SCAN saddle search and single point, in our DFT code, 3 runs (170 atoms): 205 to 277 s each on 8 vCPUs (AMD EPYC).", "single points in HSE06, DD-PBE0, HISS, with the search for lower states, in our DFT code, 2 runs (170 atoms): 42 to 47 s each on one H100.", "HSE06 saddle search and single point, in our DFT code, 2 runs (170 atoms): 34 s each on one H100.", "r²SCAN relaxation and single point, in our DFT code, 3 runs (170 atoms): 193 to 741 s each on 8 vCPUs (AMD EPYC, Intel Xeon).", "single points in HSE06, DD-PBE0, HISS, with the search for lower states, in our DFT code, 4 runs (170 atoms): 960 to 1,783 s each on 16 vCPUs (Intel Xeon).", "HSE06 relaxation and single point, in our DFT code, 2 runs (170 atoms): 387 to 522 s each on 16 vCPUs (AMD EPYC).", "the whole cell's rough r²SCAN force constants, by finite differences, in our DFT code, 5 runs (170 atoms): 175 to 186 s each on one H100.", "HSE06 saddle search and single point, in our DFT code (170 atoms): 1,049 s on 16 vCPUs (Intel Xeon).", "HSE06 relaxation and single point, in our DFT code (170 atoms): 25 s on one H100.", "single point with r²SCAN, then the RPA, in our DFT code, 2 runs (170 atoms): 96 to 102 s each on one H100.", "single points in r²SCAN, HSE06, DD-PBE0, HISS, with the search for lower states, in our DFT code, 2 runs (170 atoms): 54 to 61 s each on one H100."]}